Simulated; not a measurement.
{"series": "added HF, on fluorinated monoclinic ZrO₂(001), with 7.5 bridging F per nm²", "what_changes": "the coverage", "about": "These values are gathered from the members' own records, and the series may have further members that aren't given here. A pair of members is compared in the methods that have both. The methods disagree on it if two put it in opposite orders, each by more than any stated margin, and it's otherwise too close to tell if one is within that margin. Signs are counted likewise. A percentage is null where the mean size is within the margin. Agreement between methods doesn't show that they're right.", "quantities": [{"quantity": "the mean energy of HF(g) → HF(surface, split or whole), in eV", "methods_and_checks": ["r²SCAN+rVV10, on the lowest structures that a search on learned potentials and DFT's relaxations found. A mean or a change counts from the starting surface. RPBE, rev-vdW-DF2 and HSE06 are single points on the r²SCAN+rVV10 structures and lattice, and of those only rev-vdW-DF2 has dispersion. The cell keeps the untreated lattice, so a modified layer can be strained. Energies have no zero-point, thermal or spin–orbit terms, and none is a barrier. These values haven't been checked against measurements."], "members": [{"member": "0.9 per nm², or 1/4 for each (1×1) cell of the unreconstructed face", "note": "The added atoms lie on the surface, and break none of its back bonds. Still whole: 0 of the 1 HF.", "r²SCAN+rVV10": -1.52, "RPBE": -0.85, "rev-vdW-DF2": -1.31, "HSE06": -1.27}, {"member": "1.9 per nm², or 1/2 for each (1×1) cell of the unreconstructed face", "note": "The added atoms lie on the surface, and break none of its back bonds. Still whole: 0 of the 2 HF.", "r²SCAN+rVV10": -1.62, "RPBE": -0.9, "rev-vdW-DF2": -1.41, "HSE06": -1.34}, {"member": "3.7 per nm², or 1 for each (1×1) cell of the unreconstructed face", "note": "The added atoms lie on the surface, and break none of its back bonds. Still whole: 0 of the 4 HF.", "r²SCAN+rVV10": -1.58, "RPBE": -0.89, "rev-vdW-DF2": -1.36, "HSE06": -1.31}, {"member": "5.6 per nm², or 3/2 for each (1×1) cell of the unreconstructed face", "note": "Back bonds broken in the cell: 2. Added atoms that lie beneath a neighbour, other than H on N, O or a halogen: 0. Still whole: 0 of the 6 HF. Formed, and still on the surface: 2 H₂O (2 bonded to an atom of the surface).", "r²SCAN+rVV10": -1.51, "RPBE": -0.74, "rev-vdW-DF2": -1.29, "HSE06": -1.18}, {"member": "7.5 per nm², or 2 for each (1×1) cell of the unreconstructed face", "note": "Back bonds broken in the cell: 4. Added atoms that lie beneath a neighbour, other than H on N, O or a halogen: 0. Still whole: 0 of the 8 HF. Formed, and still on the surface: 4 H₂O (4 bonded to an atom of the surface).", "r²SCAN+rVV10": -1.47, "RPBE": -0.71, "rev-vdW-DF2": -1.25, "HSE06": -1.12}], "agreement": {"margin": 0.03, "all methods": {"on_each_member's_sign": {"agree": 5, "disagree": 0}, "on_each_pair's_order": {"agree": 7, "disagree": 0, "too_close_to_tell": 3}}, "RPBE against r²SCAN+rVV10": {"on_each_member's_sign": {"agree": 5, "disagree": 0}, "on_each_pair's_order": {"agree": 7, "disagree": 0, "too_close_to_tell": 3}, "mean_difference": 0.722, "mean_absolute_difference_as_percent_of_the_mean_size": 46.9, "mean_absolute_difference_in_changes_between_members_as_percent_of_their_mean_size": 73.0}, "rev-vdW-DF2 against r²SCAN+rVV10": {"on_each_member's_sign": {"agree": 5, "disagree": 0}, "on_each_pair's_order": {"agree": 9, "disagree": 0, "too_close_to_tell": 1}, "mean_difference": 0.216, "mean_absolute_difference_as_percent_of_the_mean_size": 14.0, "mean_absolute_difference_in_changes_between_members_as_percent_of_their_mean_size": 8.1}, "HSE06 against r²SCAN+rVV10": {"on_each_member's_sign": {"agree": 5, "disagree": 0}, "on_each_pair's_order": {"agree": 8, "disagree": 0, "too_close_to_tell": 2}, "mean_difference": 0.296, "mean_absolute_difference_as_percent_of_the_mean_size": 19.2, "mean_absolute_difference_in_changes_between_members_as_percent_of_their_mean_size": 70.3}}}, {"quantity": "the rise of the vacuum level over the slab's inside, in eV", "methods_and_checks": [{"for": ["0.9 per nm², or 1/4 for each (1×1) cell of the unreconstructed face", "1.9 per nm², or 1/2 for each (1×1) cell of the unreconstructed face", "3.7 per nm², or 1 for each (1×1) cell of the unreconstructed face"], "about": "r²SCAN+rVV10, on the lowest structures that a search on learned potentials and DFT's relaxations found. A mean or a change counts from the starting surface. RPBE, rev-vdW-DF2 and HSE06 are single points on the r²SCAN+rVV10 structures and lattice, and of those only rev-vdW-DF2 has dispersion. The cell keeps the untreated lattice, so a modified layer can be strained. Energies have no zero-point, thermal or spin–orbit terms, and none is a barrier. These values haven't been checked against measurements."}, {"for": ["5.6 per nm², or 3/2 for each (1×1) cell of the unreconstructed face", "7.5 per nm², or 2 for each (1×1) cell of the unreconstructed face"], "about": "r²SCAN+rVV10, on the lowest structures that a search on learned potentials and DFT's relaxations found. A mean or a change counts from the starting surface. RPBE, rev-vdW-DF2 and HSE06 are single points on the r²SCAN+rVV10 structures and lattice, and of those only rev-vdW-DF2 has dispersion. The cell keeps the untreated lattice, so a modified layer can be strained. Energies have no zero-point, thermal or spin–orbit terms, and none is a barrier. These values haven't been checked against measurements. A rebuilt layer's shift of levels depends on the structure that its search ended in, which all the methods share. In 76 such layers a second search moved it by a mean 22% (0.24 eV) in r²SCAN+rVV10, and by up to 2 eV, with a change of sign. It moved 78 plain overlayers' shifts by a mean 4%, and seven of those by 0.05 to 0.5 eV."}], "members": [{"member": "0.9 per nm², or 1/4 for each (1×1) cell of the unreconstructed face", "r²SCAN+rVV10": 0.05, "RPBE": 0.05, "rev-vdW-DF2": 0.04, "HSE06": 0.07}, {"member": "1.9 per nm², or 1/2 for each (1×1) cell of the unreconstructed face", "r²SCAN+rVV10": 0.25, "RPBE": 0.24, "rev-vdW-DF2": 0.22, "HSE06": 0.27}, {"member": "3.7 per nm², or 1 for each (1×1) cell of the unreconstructed face", "r²SCAN+rVV10": 0.07, "RPBE": 0.08, "rev-vdW-DF2": 0.03, "HSE06": 0.12}, {"member": "5.6 per nm², or 3/2 for each (1×1) cell of the unreconstructed face", "r²SCAN+rVV10": -0.05, "RPBE": -0.03, "rev-vdW-DF2": -0.08, "HSE06": -0.02}, {"member": "7.5 per nm², or 2 for each (1×1) cell of the unreconstructed face", "r²SCAN+rVV10": -0.21, "RPBE": -0.19, "rev-vdW-DF2": -0.24, "HSE06": -0.19}], "agreement": {"margin": 0.03, "all methods": {"on_each_member's_sign": {"agree": 3, "disagree": 0, "too_close_to_tell": 2}, "on_each_pair's_order": {"agree": 9, "disagree": 0, "too_close_to_tell": 1}}, "RPBE against r²SCAN+rVV10": {"on_each_member's_sign": {"agree": 4, "disagree": 0, "too_close_to_tell": 1}, "on_each_pair's_order": {"agree": 9, "disagree": 0, "too_close_to_tell": 1}, "mean_difference": 0.008, "mean_absolute_difference_as_percent_of_the_mean_size": 9.5, "mean_absolute_difference_in_changes_between_members_as_percent_of_their_mean_size": 7.7}, "rev-vdW-DF2 against r²SCAN+rVV10": {"on_each_member's_sign": {"agree": 4, "disagree": 0, "too_close_to_tell": 1}, "on_each_pair's_order": {"agree": 9, "disagree": 0, "too_close_to_tell": 1}, "mean_difference": -0.028, "mean_absolute_difference_as_percent_of_the_mean_size": 22.2, "mean_absolute_difference_in_changes_between_members_as_percent_of_their_mean_size": 5.8}, "HSE06 against r²SCAN+rVV10": {"on_each_member's_sign": {"agree": 4, "disagree": 0, "too_close_to_tell": 1}, "on_each_pair's_order": {"agree": 9, "disagree": 0, "too_close_to_tell": 1}, "mean_difference": 0.028, "mean_absolute_difference_as_percent_of_the_mean_size": 22.2, "mean_absolute_difference_in_changes_between_members_as_percent_of_their_mean_size": 6.7}}}, {"quantity": "the energy to take off ZrF₄(g), in eV", "methods_and_checks": ["r²SCAN+rVV10. Each value is one local removal from the lowest structure that a search found, with ligands from within 5 Å. What stays behind was only relaxed, so a value is an upper bound, and can jump by several eV between members with the atom that was within reach and how well its hole heals. All the methods share those structures, so their agreement doesn't make such a jump a trend in etching. None has been checked against a measurement. RPBE, rev-vdW-DF2 and HSE06 are single points on the r²SCAN+rVV10 structures and lattice, and of those only rev-vdW-DF2 has dispersion. The cell keeps the untreated lattice, so a modified layer can be strained. Energies have no zero-point, thermal or spin–orbit terms, and none is a barrier."], "members": [{"member": "0.9 per nm², or 1/4 for each (1×1) cell of the unreconstructed face", "note": "Bonds cut: 4 Zr–O and 5 Zr–F. It had 2 of its 4 ligands, and took 2 from other atoms.", "r²SCAN+rVV10": 5.22, "RPBE": 2.3, "rev-vdW-DF2": 4.34, "HSE06": 3.96}, {"member": "1.9 per nm², or 1/2 for each (1×1) cell of the unreconstructed face", "note": "Bonds cut: 4 Zr–O and 3 Zr–F. It had 3 of its 4 ligands, and took 1 from other atoms.", "r²SCAN+rVV10": 5.12, "RPBE": 1.98, "rev-vdW-DF2": 4.23, "HSE06": 3.79}, {"member": "3.7 per nm², or 1 for each (1×1) cell of the unreconstructed face", "note": "Bonds cut: 4 Zr–O and 3 Zr–F. It had 3 of its 4 ligands, and took 1 from other atoms.", "r²SCAN+rVV10": 5.25, "RPBE": 2.19, "rev-vdW-DF2": 4.37, "HSE06": 3.97}, {"member": "5.6 per nm², or 3/2 for each (1×1) cell of the unreconstructed face", "note": "Bonds cut: 3 Zr–F and 3 Zr–O. It had 4 of its 4 ligands already.", "r²SCAN+rVV10": 4.37, "RPBE": 0.71, "rev-vdW-DF2": 3.4, "HSE06": 2.71}, {"member": "7.5 per nm², or 2 for each (1×1) cell of the unreconstructed face", "note": "Bonds cut: 3 Zr–O and 3 Zr–F. It had 4 of its 4 ligands already.", "r²SCAN+rVV10": 4.59, "RPBE": 1.04, "rev-vdW-DF2": 3.65, "HSE06": 2.9}], "agreement": {"margin": 0.03, "all methods": {"on_each_member's_sign": {"agree": 5, "disagree": 0}, "on_each_pair's_order": {"agree": 9, "disagree": 0, "too_close_to_tell": 1}}, "RPBE against r²SCAN+rVV10": {"on_each_member's_sign": {"agree": 5, "disagree": 0}, "on_each_pair's_order": {"agree": 9, "disagree": 0, "too_close_to_tell": 1}, "mean_difference": -3.27, "mean_absolute_difference_as_percent_of_the_mean_size": 66.5, "mean_absolute_difference_in_changes_between_members_as_percent_of_their_mean_size": 82.4}, "rev-vdW-DF2 against r²SCAN+rVV10": {"on_each_member's_sign": {"agree": 5, "disagree": 0}, "on_each_pair's_order": {"agree": 9, "disagree": 0, "too_close_to_tell": 1}, "mean_difference": -0.912, "mean_absolute_difference_as_percent_of_the_mean_size": 18.6, "mean_absolute_difference_in_changes_between_members_as_percent_of_their_mean_size": 10.0}, "HSE06 against r²SCAN+rVV10": {"on_each_member's_sign": {"agree": 5, "disagree": 0}, "on_each_pair's_order": {"agree": 9, "disagree": 0, "too_close_to_tell": 1}, "mean_difference": -1.44, "mean_absolute_difference_as_percent_of_the_mean_size": 29.4, "mean_absolute_difference_in_changes_between_members_as_percent_of_their_mean_size": 51.9}}}, {"quantity": "the energy to take off H₂O(g), in eV", "methods_and_checks": ["r²SCAN+rVV10. Each value is one local removal from the lowest structure that a search found, with ligands from within 5 Å. What stays behind was only relaxed, so a value is an upper bound, and can jump by several eV between members with the atom that was within reach and how well its hole heals. All the methods share those structures, so their agreement doesn't make such a jump a trend in etching. None has been checked against a measurement. RPBE, rev-vdW-DF2 and HSE06 are single points on the r²SCAN+rVV10 structures and lattice, and of those only rev-vdW-DF2 has dispersion. The cell keeps the untreated lattice, so a modified layer can be strained. Energies have no zero-point, thermal or spin–orbit terms, and none is a barrier."], "members": [{"member": "1.9 per nm², or 1/2 for each (1×1) cell of the unreconstructed face", "note": "Bonds cut: 2 Zr–O and 1 O–H. It had 1 of its 2 ligands, and took 1 from other atoms. With the rest in its lowest known form it would be 1.36 eV in r²SCAN+rVV10.", "r²SCAN+rVV10": 1.78, "RPBE": 0.84, "rev-vdW-DF2": 1.56, "HSE06": 1.45}, {"member": "3.7 per nm², or 1 for each (1×1) cell of the unreconstructed face", "note": "Bonds cut: 3 Zr–O and 2 O–H. It had none of its 2 ligands, and took 2 from other atoms.", "r²SCAN+rVV10": 2.2, "RPBE": 1.23, "rev-vdW-DF2": 1.96, "HSE06": 1.94}, {"member": "5.6 per nm², or 3/2 for each (1×1) cell of the unreconstructed face", "note": "Bonds cut: 1 Zr–O. It had 2 of its 2 ligands already.", "r²SCAN+rVV10": 1.21, "RPBE": 0.17, "rev-vdW-DF2": 0.99, "HSE06": 0.75}, {"member": "7.5 per nm², or 2 for each (1×1) cell of the unreconstructed face", "note": "Bonds cut: 1 Zr–O. It had 2 of its 2 ligands already.", "r²SCAN+rVV10": 1.14, "RPBE": 0.3, "rev-vdW-DF2": 0.95, "HSE06": 0.72}], "agreement": {"margin": 0.03, "all methods": {"on_each_member's_sign": {"agree": 4, "disagree": 0}, "on_each_pair's_order": {"agree": 5, "disagree": 1}}, "RPBE against r²SCAN+rVV10": {"on_each_member's_sign": {"agree": 4, "disagree": 0}, "on_each_pair's_order": {"agree": 5, "disagree": 1}, "mean_difference": -0.948, "mean_absolute_difference_as_percent_of_the_mean_size": 59.9, "mean_absolute_difference_in_changes_between_members_as_percent_of_their_mean_size": 16.8}, "rev-vdW-DF2 against r²SCAN+rVV10": {"on_each_member's_sign": {"agree": 4, "disagree": 0}, "on_each_pair's_order": {"agree": 6, "disagree": 0}, "mean_difference": -0.218, "mean_absolute_difference_as_percent_of_the_mean_size": 13.7, "mean_absolute_difference_in_changes_between_members_as_percent_of_their_mean_size": 4.0}, "HSE06 against r²SCAN+rVV10": {"on_each_member's_sign": {"agree": 4, "disagree": 0}, "on_each_pair's_order": {"agree": 5, "disagree": 0, "too_close_to_tell": 1}, "mean_difference": -0.368, "mean_absolute_difference_as_percent_of_the_mean_size": 23.2, "mean_absolute_difference_in_changes_between_members_as_percent_of_their_mean_size": 18.4}}}]}